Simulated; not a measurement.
{"series": "Local modes of Cu_Zn–Si_Zn in wurtzite ZnO, by charge", "what_changes": "the charge", "about": "These values are gathered from the members' own records, and the series may have further members that aren't given here. A pair of members is compared in the methods that have both. The methods disagree on it if two put it in opposite orders, each by more than any stated margin, and it's otherwise too close to tell if one is within that margin. Signs are counted likewise. A percentage is null where the mean size is within the margin. Agreement between methods doesn't show that they're right.", "quantities": [{"quantity": "the harmonic wavenumber of the highest local vibrational mode of the defect's light atoms and their neighbours, in cm⁻¹", "methods_and_checks": ["Plane-wave PAW DFT in VASP, by finite displacements, in cells of 64 to 224 sites. Each method relaxes the defect itself, on one fixed lattice. A mode counts as local only outside the host's phonon bands, so a defect with none may still vibrate faster than one whose mode lies in a gap between them. Another method's value is for the mode that is highest in r²SCAN, though it may not be that method's own highest. It's r²SCAN's value times their ratio, which may be from a smaller cell or fewer k-points. A small v is a vacancy. For modes of heavier atoms, r²SCAN passed a check against 45 measured lines in semiconductors, with none in an oxide. It found no mode for one. Its harmonic values of the rest were 2.0% off on average and 9% at worst, and its changes between defects in one host were 8% off, with the right sign in 269 of the 270 that were over 3%. HSE06 was about 2% off, and PBEsol and RPBE 3 to 4% too low."], "members": [{"member": "+1", "note": "In r²SCAN it lies 55% above the host's phonon bands. The light atom with the largest share is Si (42%), which is nearest to O at 1.63 Å and O at 1.66 Å.", "r²SCAN": 904.0, "HSE06": 923.0, "PBEsol": 878.0, "RPBE": 890.0}, {"member": "+2", "note": "In r²SCAN it lies 52% above the host's phonon bands. The light atom with the largest share is Si (43%), which is nearest to O at 1.64 Å and O at 1.67 Å.", "r²SCAN": 885.0, "HSE06": 890.0, "PBEsol": 862.0, "RPBE": 874.0}], "agreement": {"margin": 10.0, "all methods": {"on_each_member's_sign": {"agree": 2, "disagree": 0}, "on_each_pair's_order": {"agree": 1, "disagree": 0}}, "HSE06 against r²SCAN": {"on_each_member's_sign": {"agree": 2, "disagree": 0}, "on_each_pair's_order": {"agree": 1, "disagree": 0}, "mean_difference": 12.0, "mean_absolute_difference_as_percent_of_the_mean_size": 1.3, "mean_absolute_difference_in_changes_between_members_as_percent_of_their_mean_size": 73.7}, "PBEsol against r²SCAN": {"on_each_member's_sign": {"agree": 2, "disagree": 0}, "on_each_pair's_order": {"agree": 1, "disagree": 0}, "mean_difference": -24.5, "mean_absolute_difference_as_percent_of_the_mean_size": 2.7, "mean_absolute_difference_in_changes_between_members_as_percent_of_their_mean_size": 15.8}, "RPBE against r²SCAN": {"on_each_member's_sign": {"agree": 2, "disagree": 0}, "on_each_pair's_order": {"agree": 1, "disagree": 0}, "mean_difference": -12.5, "mean_absolute_difference_as_percent_of_the_mean_size": 1.4, "mean_absolute_difference_in_changes_between_members_as_percent_of_their_mean_size": 15.8}}}]}